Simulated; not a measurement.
{"reaction": "Pt(CH3)F(CO)2 + HF → PtF2(CO)2 + CH4", "what": "Protolysis in the gas: the F of HF takes the place of CH3 on Pt, and that leaves with its H.", "about": "One reaction of two uncharged molecules in the gas. The first is a precursor for atomic layer or chemical vapour deposition, a fragment of one or the product of its earlier exchanges, and the other a co-reactant, etchant, by-product or radical that it may meet. Such reactions run where doses overlap, and are only analogues of those on a surface. The reaction was listed by rule, so the same pair may react faster in another way, and its molecules may never have been made. Each is taken as a monomer, though some, such as BH3 and many of Al's, dimerise. Formulas show which atoms are joined, and no multiple bonds.", "method": {"program": "PySCF 2.15.1, in Gaussian basis sets with density fitting. Elements beyond Kr have scalar-relativistic core potentials, and lighter ones no relativity.", "search": "The learned potential OrbMol-v2 searched each molecule's shapes, conformers and spins. It sought the path from random guesses with the bonds half made, and by drawing the free molecules together, and followed each saddle down on both sides. Isomers of one complex are taken to interconvert freely.", "structures": "The lowest few forms of each molecule and the lowest path's saddles were relaxed in ωB97X-D3(BJ), in def2-TZVP with def2-SVP on C and H. So were that path's intermediates, and the reactants' complex and the deepest one where the potential binds them by over 34 kJ/mol, in one whole spin. That functional also gave the harmonic vibrations (by finite differences), the dipoles, the Mayer bond orders and the Hirshfeld charges, whose free atoms are spherical, spin-restricted Hartree–Fock ones.", "energies": "Single points on those structures in def2-TZVPD, with no counterpoise correction. ωB97M-V is the main method, and each molecule has the spin that is lowest in it. Open shells are unrestricted, and so is a singlet saddle, pair's complex or molecule with a partly filled d shell, where ωB97X-D3(BJ) finds that lower. Those states were tested for stability only in that functional, from which the others start. The d⁰ molecules of Cr, Ru and Os were tested too, unless a doubt says otherwise, but are taken as open shells only where all four functionals prefer that by 8 kJ/mol or more, since exact exchange favours it. Other singlet molecules are restricted and untested. r²SCAN has no exact exchange, and usually puts barriers too low. Spin–orbit coupling is left out, but for the levels of free O, OH and halogen atoms, which are from separate first-order PBE0 runs in our DFT code.", "CCSD(T)": "On restricted Hartree–Fock orbitals with a frozen core, in def2-TZVPP, plus MP2's change on going to def2-QZVPP. It isn't extrapolated to a complete basis. Transition metals' outer s and p shells, and the d shells of Ga to Br and In to I, are correlated in these valence bases with no counterpoise correction, which overbinds their saddles and complexes (by up to 26 kJ/mol, or 39%, in a few tests in MP2).", "thermal_terms": "Ideal gases at 1 bar, of rigid rotors with unscaled harmonic vibrations, each in one conformer. The entropy of modes under about 100 cm⁻¹ is damped by Grimme's formula. All the methods share these terms."}, "known_errors": ["Against measurements on small molecules, ωB97M-V missed three of our five marks. Its reaction enthalpies are off by 7 kJ/mol on average (8%) in 27 cases with no transition metal, which passed, and by 20 (24%) in 14 with one, which missed. Its 16 rates of abstraction are off threefold on average, which passed. Its 12 other rates are off twentyfold, and their changes between like cases by 106%, which missed. The worst are its only two of transition metals: Ti(NMe2)4 with NH3 is ten million times too slow, for no known reason, and Fe(CO)4 with H2, which changes spin, 20,000 times too fast. Its 20 activation energies are off by 7 kJ/mol (42%), which missed. In that order CCSD(T), which lacks that Ti case, is off by 6%, 16%, elevenfold, eightfold and 21%. Four more cases have no calculated rate. Nearly all the rates are of silanes and germanes, and none is of Mo, W, Ru, Rh or Ir, nor of an exchange between centres, a silylation, an addition to an oxo or a transfer of O.", "In 47 random cases with a rate, most of them small, a separate search from other random starts gave one over ten times higher in 1 (2%), by 300,000 times, and over ten times lower in 2.", "DFT refines only the potential's lowest saddle for a stage, unless that fails. "], "molecules": {"Pt(CH3)F(CO)2": {"spin": "singlet", "reacting_bonds": ["Pt–C 2.05 Å, order 0.91"], "charges_e": ["Pt +0.34"], "dipole_D": 3.63, "symmetry_number": 1}, "HF": {"spin": "singlet", "reacting_bonds": ["H–F 0.93 Å, order 0.97"], "dipole_D": 1.9, "symmetry_number": 1}, "PtF2(CO)2": {"spin": "singlet", "reacting_bonds": ["Pt–F 1.92 Å, order 0.69"], "charges_e": ["Pt +0.44"], "dipole_D": 6.1, "symmetry_number": 2}, "CH4": {"spin": "singlet", "reacting_bonds": ["H–C 1.10 Å, order 1.00"], "dipole_D": 0.0, "symmetry_number": 12}}, "reaction_enthalpy_at_298_K_kJ_mol": {"ωB97M-V": 0.5, "PW6B95-D3(BJ)": -4.8, "PBE0-D3(BJ)": 0.5, "r²SCAN-D4": -19.0, "CCSD(T)": 10.4, "range": "29.4 kJ/mol, of values near zero", "signs": "differ"}, "of_which_zero_point_kJ_mol": 4.0, "reaction_entropy_at_298_K_J_mol_K": -16.3, "ωB97M-V_reaction_free_energy_at_1_bar_kJ_mol": {"100 °C": 6.2, "200 °C": 7.4, "300 °C": 8.8, "400 °C": 10.2}, "paths": [{"whole_spin": "singlet", "tries": 192, "path": "The lowest found, which DFT didn't confirm whole, so it has no rate. A lower one may exist.", "stages": [{"no_saddle_in_DFT": "The potential has one between the reactants' complex and the products' complex. DFT converged one from it, but its descents didn't reach those minima.", "electronic_energy_of_the_potentials_saddle_over_the_free_reactants_kJ_mol": {"ωB97M-V": 180.1, "PW6B95-D3(BJ)": 179.1, "PBE0-D3(BJ)": 173.2, "r²SCAN-D4": 154.0, "range": "26.1 kJ/mol, 15% of their mean size", "signs": "agree"}}], "lowest_complexes_found": [{"what": "the reactants' complex", "enthalpy_over_the_free_reactants_at_298_K_kJ_mol": {"ωB97M-V": -50.4, "PW6B95-D3(BJ)": -45.9, "PBE0-D3(BJ)": -47.9, "r²SCAN-D4": -48.7, "range": "4.5 kJ/mol, 9% of their mean size", "signs": "agree"}, "entropy_at_298_K_J_mol_K": -122.5, "parting": ["Pt–C 2.05 Å, order 0.90", "H–F 0.96 Å, order 0.86"], "forming": ["Pt–F 3.51 Å, order 0.02", "H–C 4.12 Å, order 0.00"], "other_bonds_between_the_two": ["F–H 1.51 Å, order 0.14"], "charge_on_the_first_reactants_atoms_e": 0.15}]}], "run_times": ["search over shapes, conformers and spins, with the learned potential OrbMol-v2, 4 runs (2 to 10 atoms): 9 to 30 s each on 4 vCPUs (AMD EPYC, Intel Xeon).", "ωB97X-D3(BJ) relaxations and vibrations, and single points in four functionals, in PySCF (10 atoms): 512 s on 8 vCPUs (AMD EPYC).", "ωB97X-D3(BJ) relaxations and vibrations, and single points in four functionals, in PySCF, 2 runs (2 to 5 atoms): 10 to 15 s each on 4 vCPUs (AMD EPYC).", "ωB97X-D3(BJ) relaxations and vibrations, and single points in four functionals, in PySCF (7 atoms): 2,070 s on 16 vCPUs (AMD EPYC).", "search for a reaction's path, with the learned potential OrbMol-v2, 2 runs (12 atoms): 293 to 469 s each on 16 vCPUs (AMD EPYC).", "ωB97X-D3(BJ) saddle search and vibrations, and single points in four functionals, in PySCF (12 atoms): 6,489 s on 8 vCPUs (AMD EPYC).", "ωB97X-D3(BJ) relaxation of a complex, its vibrations, and single points in four functionals, in PySCF (12 atoms): 1,504 s on 8 vCPUs (AMD EPYC).", "CCSD(T) in a triple-zeta basis, and MP2 in that and a quadruple-zeta one, in PySCF, 2 runs (7 to 10 atoms): 641 to 2,171 s each on 16 vCPUs (Intel Xeon).", "CCSD(T) in a triple-zeta basis, and MP2 in that and a quadruple-zeta one, in PySCF, 2 runs (2 to 5 atoms): 4 to 7 s each on 4 vCPUs (AMD EPYC)."]}